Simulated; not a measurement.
{"material": "Pnma ThSe₂(100) on Pnma Ca₃SiO(100)", "family": "junctions of semiconductors and insulators", "design": {"substrate": "Ca3SiO", "film": "ThSe2", "fit": 1}, "method": "One abrupt interface between two stoichiometric slabs in vacuum, at 0 K, with the film strained to the substrate. Indices are on the axes of each space group's standard setting. Each crystal was relaxed beforehand in r²SCAN+rVV10 in VASP. The learned potential PET-MAD ranked its faces and endings, and with D3 chose the arrangement, and but for magnetic metals and some other magnets set the film's thinning and inner displacements and each slab's far face, which DFT holds as they are. r²SCAN+rVV10 in our DFT code (PAW, 480 eV, dipole correction) relaxed up to 6 Å on each side of the interface, and the same atoms of each slab alone, for up to three pairs of endings. The values are those of the pair with the highest work of separation less the cost of its two cuts, which is the potential's less what the bare slabs gain in DFT. Band edges are those of the unstrained bulk crystals in HSE06, plus any spin–orbit shift from r²SCAN in VASP, lined up by the atoms' potentials in each slab's middle, and followed to the interface along any field there.", "check_against_measurements": {"summary": "The valence offsets were compared with published measurements on 103 pairs, whatever face was measured, and the conduction offsets on 40, many of them derived from measured gaps. They were 0.91 and 0.93 eV off (root mean square). Half of the valence offsets were within 0.38 eV, but 19 missed by over 1 eV, and the worst by 3.9 eV. Sorted afterwards, those with a face that is said to be made neutral by a partly filled plane, or with a warning of a field, did no better than predicting no change, and those with a gap of over 6 eV were about 1.2 eV off. The work and the dipole are unchecked. About a fifth of the library was added after this comparison: most of its magnets, ordered alloys and semimetals, every crystal of over 24 atoms, and those with Pr, Nd or a noble gas.", "properties": {"valence offset": {"bar": "missed, with a mean error in a change of 0.92 eV, against a bar of 0.35 and 1.76 for predicting no change", "least_change_taken_as_resolved": "0.95 eV"}, "conduction offset": {"bar": "missed, with a mean error in a change of 0.70 eV, against a bar of 0.35 and 1.42 for predicting no change", "least_change_taken_as_resolved": "0.95 eV"}}}, "warnings": ["Nothing tests how far the two crystals would react in time, or whether this interface could be grown. Other faces, endings or oxygen contents can give very different values."], "caution": "Some of these results are doubtful; see the notes after them.", "substrate": {"formula": "Ca3SiO", "space_group": "Pnma", "lattice_lengths_A": [6.632, 9.374, 6.652], "face": "(100)", "cells_in_the_ending": 1, "outer_planes_before_relaxing": "Ca₂, Ca₂Si₂O₂ at 1.6 Å (the cut goes through a plane of Ca₄, and leaves it partly filled, with Ca₂)", "on_the_relaxed_bare_face": "each element's outermost atom lies at a depth of 0.0 Å for Ca, 1.2 Å for O and 1.4 Å for Si", "hse06_gap_eV": 0.55, "r2scan_rvv10_gap_without_spin_orbit_coupling_eV": 0.27, "spin_orbit_coupling_included": false, "bare_ionisation_energy_eV": 1.94, "bare_electron_affinity_eV": 1.39}, "film": {"formula": "ThSe2", "space_group": "Pnma", "lattice_lengths_A": [7.611, 4.432, 9.085], "face": "(100)", "cells_in_the_ending": 1, "outer_planes_before_relaxing": "Se, Se at 1.3 Å, Th₂ at 2.1 Å, Se at 3.0 Å", "on_the_relaxed_bare_face": "each element's outermost atom lies at a depth of 0.0 Å for Se and 1.7 Å for Th", "note": "The lattice lengths are the unstrained crystal's, and the bare levels the strained film's.", "hse06_gap_eV": 1.05, "r2scan_rvv10_gap_without_spin_orbit_coupling_eV": 0.93, "spin_orbit_coupling_included": true, "bare_ionisation_energy_eV": 6.25, "bare_electron_affinity_eV": 5.2}, "fit": "3 cells of ThSe₂(100) on 2 of Ca₃SiO(100), with [001] along [010], in 124.7 Å² and 248 atoms; the film is strained by +3.2% and +0.1% in the plane and −1.2% along its normal", "values": {"valence_offset_eV": -1.52, "conduction_offset_eV": -1.02, "work_of_separation_J_per_m2": 0.93, "shortest_distance_across_A": 2.87, "interface_dipole_eV": 2.8, "alignment": "a broken gap (type III), with the lower conduction edge in ThSe₂ and the higher valence edge in Ca₃SiO"}, "standard_errors": {"valence_offset_eV": 0.2, "conduction_offset_eV": 0.2, "interface_dipole_eV": 0.2}, "definitions": {"valence_offset_eV": "The film's valence edge less the substrate's.", "conduction_offset_eV": "The film's conduction edge less the substrate's.", "work_of_separation_J_per_m2": "The energy to part the interface into two relaxed slabs, with the film still strained.", "shortest_distance_across_A": "The shortest distance between an atom of the substrate and one of the film.", "interface_dipole_eV": "How far joining raises the film's levels against the substrate's, from where a common vacuum level puts them.", "standard_errors": "Rough allowances for tied endings, a field in a slab, charge in r²SCAN's bands or a semimetal's gap on the k-mesh. They aren't statistical, and leave out the method's own error."}, "search": ["the learned potential PET-MAD, with D3's dispersion, relaxed 32 placings of 3 pairs of endings, and has a work of separation of 1.23 J/m² for this one", "Ca₃SiO ends, before relaxing and in one cell of its face, in Ca₂, Ca₂Si₂O₂ at 1.6 Å (the cut goes through a plane of Ca₄, and leaves it partly filled, with Ca₂)", "ThSe₂ ends, before relaxing and in one cell of its face, in Se, Se at 1.3 Å, Th₂ at 2.1 Å, Se at 3.0 Å"], "other_endings": ["in the same DFT with Ca₃SiO ending in Ca₂, Ca₂Si₂O₂ at 1.7 Å (the cut goes through a plane of Ca₄, and leaves it partly filled, with Ca₂), which ranks 0.03 J/m² behind: valence offset −1.50 eV, conduction offset −1.00 eV, dipole +2.80 eV and work of separation 0.93 J/m², with a bare ionisation energy of 1.95 eV for Ca₃SiO and Se–Ca nearest across (its joined cell's furthest atom, of Se, moved 2.32 Å; less sure, for charge in r²SCAN's own bands and a rearranged joined cell)", "in the same DFT with Ca₃SiO ending in Ca₂, Ca₂Si₂O₂ at 1.7 Å (the cut goes through a plane of Ca₄, and leaves it partly filled, with Ca₂), which ranks 0.04 J/m² behind: valence offset −1.52 eV, conduction offset −1.02 eV, dipole +2.80 eV and work of separation 0.93 J/m², with a bare ionisation energy of 1.93 eV for Ca₃SiO and Se–Ca nearest across (its joined cell's furthest atom, of Ca, moved 3.04 Å; less sure, for a field in a slab, charge in r²SCAN's own bands, a rearranged joined cell and a rearranged bare slab)"], "bonding": "shortest distance across 2.87 Å (Se–Ca, the film's atom first); contacts within 1.17 times their covalent radii and 0.7 Å of both atoms' shortest: Se–Ca 9.6 per nm² at 2.87–3.23 Å", "structure": {"cell_A": [[0.0, 9.374, 0.0], [-13.304, 0.0, 0.0], [0.0, 0.0, 60.48]], "symbols": "Ca Ca Si Ca O O Ca Si Ca Ca Ca Ca Si Ca O O Ca Si Ca Ca Ca Ca Si Ca O O Ca Si Ca Ca Ca Ca Si Ca O O Ca Si Ca Ca Ca Ca Si Ca O O Ca Si Ca Ca Ca Ca Si Ca O O Ca Si Ca Ca Ca Ca Si Ca O O Ca Si Ca Ca Ca Ca Si Ca O O Ca Si Ca Ca Ca Ca Si Ca O O Ca Si Ca Ca Ca Ca Si Ca O O Ca Si Ca Ca Ca Ca Si Ca O O Ca Si Ca Ca Ca Ca Si Ca O O Ca Si Ca Ca Ca Ca Si Ca O O Ca Si Ca Ca Ca Ca Si Ca O O Ca Si Ca Ca Se Se Th Th Se Se Se Se Th Th Se Se Se Se Th Th Se Se Se Se Th Th Se Se Se Se Th Th Se Se Se Se Th Th Se Se Se Se Th Th Se Se Se Se Th Th Se Se Se Se Th Th Se Se Se Se Th Th Se Se Se Se Th Th Se Se Se Se Th Th Se Se Se Se Th Th Se Se Se Se Th Th Se Se Se Se Th Th Se Se Se Se Th Th Se Se Se Se Th Th Se Se Se Se Th Th Se Se", "substrate_atoms": 140, "positions_from_the_learned_potential_A": [[-1.17, 0.03, 6.97], [-1.17, 4.66, 6.97], [-6.8, 7.04, 8.36], [-3.56, 2.35, 8.1], [-3.15, 4.66, 8.18], [-3.15, 0.02, 8.18], [-3.31, 7.03, 8.21], [-0.09, 2.34, 8.41], [-5.14, 9.28, 9.63], [-5.14, 4.78, 9.63], [-1.83, 0.14, 10.06], [-1.83, 4.54, 10.06], [-3.37, 7.03, 11.5], [-6.42, 2.34, 11.53], [-6.66, 4.68, 11.53], [-6.66, 0.0, 11.53], [-0.17, 7.03, 11.51], [-3.36, 2.34, 11.57], [-4.95, 9.22, 13.11], [-4.95, 4.84, 13.11], [-1.62, 0.16, 13.2], [-1.62, 4.53, 13.2], [-6.65, 7.03, 14.8], [-3.54, 2.34, 14.81], [-3.33, 4.69, 14.82], [-3.33, 0.0, 14.82], [-3.11, 7.03, 14.82], [-0.0, 2.34, 14.83], [-5.03, 9.22, 16.43], [-5.03, 4.84, 16.43], [-1.71, 0.16, 16.52], [-1.71, 4.53, 16.52], [-3.33, 7.03, 18.11], [-6.43, 2.34, 18.13], [-6.65, 4.69, 18.13], [-6.65, 0.0, 18.13], [-0.22, 7.03, 18.13], [-3.32, 2.34, 18.15], [-4.95, 9.22, 19.74], [-4.95, 4.84, 19.74], [-1.62, 0.16, 19.83], [-1.62, 4.53, 19.83], [-6.65, 7.03, 21.43], [-3.54, 2.34, 21.44], [-3.33, 4.69, 21.45], [-3.33, 0.0, 21.45], [-3.11, 7.03, 21.45], [-0.0, 2.34, 21.46], [-5.03, 9.22, 23.06], [-5.03, 4.84, 23.06], [-1.71, 0.16, 23.15], [-1.71, 4.53, 23.15], [-3.34, 7.02, 24.62], [-6.56, 2.35, 24.77], [-6.64, 4.68, 24.7], [-6.65, 9.36, 24.7], [-0.27, 7.03, 24.76], [-3.31, 2.34, 24.67], [-4.8, 9.33, 26.28], [-4.8, 4.7, 26.31], [-1.47, 0.12, 26.67], [-1.49, 4.57, 26.7], [-6.5, 6.98, 27.79], [-3.22, 2.27, 28.44], [-3.42, 4.65, 28.12], [-3.4, 9.37, 28.03], [-2.97, 7.06, 28.25], [-13.04, 2.39, 27.76], [-5.43, 9.14, 29.46], [-5.27, 4.81, 29.5], [-7.83, 0.03, 6.97], [-7.82, 4.66, 6.97], [-0.15, 7.04, 8.36], [-10.21, 2.35, 8.1], [-9.8, 4.66, 8.18], [-9.8, 0.02, 8.18], [-9.96, 7.03, 8.21], [-6.74, 2.34, 8.41], [-11.79, 9.28, 9.63], [-11.79, 4.78, 9.63], [-8.48, 0.14, 10.06], [-8.48, 4.54, 10.06], [-10.02, 7.03, 11.5], [-13.07, 2.34, 11.53], [-0.01, 4.68, 11.53], [-0.01, 0.0, 11.53], [-6.82, 7.03, 11.51], [-10.01, 2.34, 11.57], [-11.6, 9.22, 13.11], [-11.6, 4.84, 13.11], [-8.27, 0.16, 13.2], [-8.27, 4.53, 13.2], [-13.3, 7.03, 14.8], [-10.2, 2.34, 14.81], [-9.98, 4.69, 14.82], [-9.98, 0.0, 14.82], [-9.76, 7.03, 14.82], [-6.65, 2.34, 14.83], [-11.68, 9.22, 16.43], [-11.68, 4.84, 16.43], [-8.36, 0.16, 16.52], [-8.36, 4.53, 16.52], [-9.98, 7.03, 18.11], [-13.09, 2.34, 18.13], [0.0, 4.69, 18.13], [0.0, 0.0, 18.13], [-6.87, 7.03, 18.13], [-9.98, 2.34, 18.15], [-11.6, 9.22, 19.74], [-11.6, 4.84, 19.74], [-8.27, 0.16, 19.83], [-8.27, 4.53, 19.83], [-13.3, 7.03, 21.43], [-10.2, 2.34, 21.44], [-9.98, 4.69, 21.45], [-9.98, 0.0, 21.45], [-9.76, 7.03, 21.45], [-6.65, 2.34, 21.46], [-11.68, 9.22, 23.06], [-11.68, 4.84, 23.06], [-8.36, 0.16, 23.15], [-8.36, 4.53, 23.15], [-9.93, 7.03, 24.58], [-13.1, 2.36, 24.77], [-13.3, 4.7, 24.7], [-13.3, 9.37, 24.7], [-6.8, 7.02, 24.74], [-9.96, 2.35, 24.67], [-11.45, 9.17, 26.27], [-11.46, 4.91, 26.31], [-8.14, 9.35, 26.66], [-8.15, 4.71, 26.7], [-13.23, 7.04, 27.82], [-9.81, 2.34, 28.12], [-10.08, 4.79, 28.11], [-10.04, 9.31, 28.01], [-9.65, 7.08, 28.58], [-6.56, 2.34, 27.82], [-12.02, 0.13, 29.41], [-12.01, 4.68, 29.49], [-7.43, 5.58, 53.51], [-5.22, 8.59, 52.87], [-7.44, 0.19, 51.37], [-5.22, 5.32, 51.78], [-7.43, 3.08, 51.18], [-7.43, 6.95, 49.97], [-5.22, 0.77, 49.4], [-5.22, 4.47, 48.81], [-7.44, 2.66, 47.9], [-5.22, 7.35, 47.88], [-7.44, 9.15, 47.09], [-7.43, 5.32, 46.2], [-5.22, 2.24, 45.82], [-5.22, 7.78, 44.93], [-7.43, 0.21, 44.14], [-5.22, 4.9, 44.12], [-7.43, 3.09, 43.33], [-7.44, 6.93, 42.45], [-5.22, 0.63, 42.06], [-5.22, 4.47, 41.18], [-7.44, 2.66, 40.39], [-5.22, 7.35, 40.36], [-7.44, 9.15, 39.57], [-7.43, 5.32, 38.69], [-5.22, 2.24, 38.3], [-5.22, 7.78, 37.42], [-7.43, 0.21, 36.63], [-5.25, 4.85, 36.66], [-7.43, 3.02, 35.68], [-7.44, 6.71, 35.15], [-5.14, 0.66, 34.42], [-5.31, 4.39, 33.34], [-7.48, 2.16, 32.83], [-5.22, 7.28, 33.34], [-7.44, 8.49, 31.72], [-4.94, 2.16, 30.97], [-11.87, 5.58, 53.51], [-9.66, 8.59, 52.87], [-11.87, 0.19, 51.37], [-9.65, 5.32, 51.78], [-11.86, 3.08, 51.18], [-11.87, 6.95, 49.97], [-9.65, 0.77, 49.4], [-9.65, 4.47, 48.81], [-11.87, 2.66, 47.9], [-9.65, 7.35, 47.88], [-11.87, 9.15, 47.09], [-11.87, 5.32, 46.2], [-9.65, 2.24, 45.82], [-9.65, 7.78, 44.93], [-11.87, 0.21, 44.14], [-9.65, 4.9, 44.12], [-11.87, 3.09, 43.33], [-11.87, 6.93, 42.45], [-9.65, 0.63, 42.06], [-9.65, 4.47, 41.18], [-11.87, 2.66, 40.39], [-9.65, 7.35, 40.36], [-11.87, 9.15, 39.57], [-11.87, 5.32, 38.69], [-9.65, 2.24, 38.3], [-9.65, 7.78, 37.42], [-11.87, 0.21, 36.63], [-9.63, 4.85, 36.64], [-11.93, 3.15, 35.78], [-12.06, 6.84, 34.89], [-9.72, 0.64, 34.43], [-9.61, 4.36, 33.37], [-11.99, 2.36, 33.03], [-9.64, 7.26, 33.32], [-11.53, 7.24, 31.17], [-10.07, 2.01, 30.97], [-3.0, 5.58, 53.51], [-0.79, 8.59, 52.87], [-3.0, 0.19, 51.37], [-0.78, 5.32, 51.78], [-2.99, 3.08, 51.18], [-3.0, 6.95, 49.97], [-0.78, 0.77, 49.4], [-0.78, 4.47, 48.81], [-3.0, 2.66, 47.9], [-0.78, 7.35, 47.88], [-3.0, 9.15, 47.09], [-3.0, 5.32, 46.2], [-0.78, 2.24, 45.82], [-0.78, 7.78, 44.93], [-3.0, 0.21, 44.14], [-0.78, 4.9, 44.12], [-3.0, 3.09, 43.33], [-3.0, 6.93, 42.45], [-0.78, 0.63, 42.06], [-0.78, 4.47, 41.18], [-3.0, 2.66, 40.39], [-0.78, 7.35, 40.36], [-3.0, 9.15, 39.57], [-3.0, 5.32, 38.69], [-0.78, 2.24, 38.3], [-0.78, 7.78, 37.42], [-3.0, 0.21, 36.63], [-0.78, 4.95, 36.71], [-2.94, 3.16, 35.76], [-2.78, 6.82, 34.89], [-0.79, 0.61, 34.55], [-0.73, 4.4, 32.42], [-2.9, 2.42, 32.99], [-0.81, 7.55, 32.69], [-3.43, 7.32, 31.13], [-0.88, 0.87, 31.31]], "relaxed_positions_A": [[-1.17, 0.03, 6.97], [-1.17, 4.66, 6.97], [-6.8, 7.04, 8.36], [-3.56, 2.35, 8.1], [-3.15, 4.66, 8.18], [-3.15, 0.02, 8.18], [-3.31, 7.03, 8.21], [-0.09, 2.34, 8.41], [-5.14, 9.28, 9.63], [-5.14, 4.78, 9.63], [-1.83, 0.14, 10.06], [-1.83, 4.54, 10.06], [-3.37, 7.03, 11.5], [-6.42, 2.34, 11.53], [-6.66, 4.68, 11.53], [-6.66, 0.0, 11.53], [-0.17, 7.03, 11.51], [-3.36, 2.34, 11.57], [-4.95, 9.22, 13.11], [-4.95, 4.84, 13.11], [-1.62, 0.16, 13.2], [-1.62, 4.53, 13.2], [-6.65, 7.03, 14.8], [-3.54, 2.34, 14.81], [-3.33, 4.69, 14.82], [-3.33, 0.0, 14.82], [-3.11, 7.03, 14.82], [-0.0, 2.34, 14.83], [-5.03, 9.22, 16.43], [-5.03, 4.84, 16.43], [-1.71, 0.16, 16.52], [-1.71, 4.53, 16.52], [-3.33, 7.03, 18.11], [-6.43, 2.34, 18.13], [-6.65, 4.69, 18.13], [-6.65, 0.0, 18.13], [-0.22, 7.03, 18.13], [-3.32, 2.34, 18.15], [-4.95, 9.22, 19.74], [-4.95, 4.84, 19.74], [-1.62, 0.16, 19.83], [-1.62, 4.53, 19.83], [-6.65, 7.03, 21.43], [-3.54, 2.34, 21.44], [-3.33, 4.69, 21.45], [-3.33, 0.0, 21.45], [-3.11, 7.03, 21.45], [-0.0, 2.34, 21.46], [-5.03, 9.22, 23.06], [-5.03, 4.84, 23.06], [-1.71, 0.16, 23.15], [-1.71, 4.53, 23.15], [-3.31, 7.02, 24.64], [-6.53, 2.34, 24.76], [-6.65, 4.68, 24.72], [-6.65, 9.36, 24.72], [-0.21, 7.03, 24.74], [-3.31, 2.34, 24.71], [-4.81, 9.29, 26.28], [-4.82, 4.74, 26.32], [-1.5, 0.09, 26.63], [-1.52, 4.58, 26.65], [-6.48, 6.96, 27.81], [-3.28, 2.28, 28.32], [-3.41, 4.66, 28.11], [-3.4, 9.35, 28.02], [-2.97, 7.04, 28.24], [-12.99, 2.38, 27.75], [-5.37, 9.15, 29.46], [-5.24, 4.78, 29.53], [-7.83, 0.03, 6.97], [-7.82, 4.66, 6.97], [-0.15, 7.04, 8.36], [-10.21, 2.35, 8.1], [-9.8, 4.66, 8.18], [-9.8, 0.02, 8.18], [-9.96, 7.03, 8.21], [-6.74, 2.34, 8.41], [-11.79, 9.28, 9.63], [-11.79, 4.78, 9.63], [-8.48, 0.14, 10.06], [-8.48, 4.54, 10.06], [-10.02, 7.03, 11.5], [-13.07, 2.34, 11.53], [-0.01, 4.68, 11.53], [-0.01, 0.0, 11.53], [-6.82, 7.03, 11.51], [-10.01, 2.34, 11.57], [-11.6, 9.22, 13.11], [-11.6, 4.84, 13.11], [-8.27, 0.16, 13.2], [-8.27, 4.53, 13.2], [-13.3, 7.03, 14.8], [-10.2, 2.34, 14.81], [-9.98, 4.69, 14.82], [-9.98, 0.0, 14.82], [-9.76, 7.03, 14.82], [-6.65, 2.34, 14.83], [-11.68, 9.22, 16.43], [-11.68, 4.84, 16.43], [-8.36, 0.16, 16.52], [-8.36, 4.53, 16.52], [-9.98, 7.03, 18.11], [-13.09, 2.34, 18.13], [0.0, 4.69, 18.13], [0.0, 0.0, 18.13], [-6.87, 7.03, 18.13], [-9.98, 2.34, 18.15], [-11.6, 9.22, 19.74], [-11.6, 4.84, 19.74], [-8.27, 0.16, 19.83], [-8.27, 4.53, 19.83], [-13.3, 7.03, 21.43], [-10.2, 2.34, 21.44], [-9.98, 4.69, 21.45], [-9.98, 0.0, 21.45], [-9.76, 7.03, 21.45], [-6.65, 2.34, 21.46], [-11.68, 9.22, 23.06], [-11.68, 4.84, 23.06], [-8.36, 0.16, 23.15], [-8.36, 4.53, 23.15], [-9.94, 7.03, 24.63], [-13.14, 2.35, 24.74], [-13.3, 4.69, 24.71], [-13.3, 9.37, 24.71], [-6.8, 7.02, 24.75], [-9.96, 2.35, 24.7], [-11.45, 9.24, 26.27], [-11.47, 4.84, 26.31], [-8.16, 9.36, 26.65], [-8.16, 4.69, 26.67], [-13.18, 7.04, 27.77], [-9.81, 2.36, 28.18], [-10.09, 4.75, 28.11], [-10.04, 9.32, 28.01], [-9.71, 7.05, 28.45], [-6.49, 2.34, 27.79], [-11.97, 0.09, 29.42], [-12.06, 4.72, 29.48], [-7.38, 5.68, 53.49], [-5.17, 8.68, 52.85], [-7.39, 0.28, 51.36], [-5.17, 5.42, 51.76], [-7.38, 3.17, 51.16], [-7.38, 7.04, 49.95], [-5.17, 0.86, 49.38], [-5.17, 4.56, 48.79], [-7.38, 2.75, 47.88], [-5.17, 7.44, 47.86], [-7.39, 9.24, 47.07], [-7.38, 5.41, 46.19], [-5.17, 2.33, 45.8], [-5.17, 7.87, 44.92], [-7.38, 0.3, 44.13], [-5.17, 4.99, 44.1], [-7.38, 3.18, 43.31], [-7.38, 7.02, 42.43], [-5.17, 0.72, 42.04], [-5.17, 4.56, 41.16], [-7.38, 2.75, 40.37], [-5.17, 7.44, 40.35], [-7.39, 9.24, 39.56], [-7.38, 5.41, 38.67], [-5.17, 2.33, 38.28], [-5.17, 7.87, 37.4], [-7.38, 0.3, 36.61], [-5.2, 4.98, 36.56], [-7.38, 3.12, 35.67], [-7.39, 6.8, 35.14], [-5.1, 0.71, 34.42], [-5.25, 4.46, 33.28], [-7.43, 2.2, 32.83], [-5.18, 7.34, 33.28], [-7.36, 8.65, 31.76], [-4.82, 2.15, 30.97], [-11.82, 5.68, 53.49], [-9.6, 8.68, 52.85], [-11.82, 0.28, 51.36], [-9.6, 5.42, 51.76], [-11.81, 3.17, 51.16], [-11.82, 7.04, 49.95], [-9.6, 0.86, 49.38], [-9.6, 4.56, 48.79], [-11.82, 2.75, 47.88], [-9.6, 7.44, 47.86], [-11.82, 9.24, 47.07], [-11.82, 5.41, 46.19], [-9.6, 2.33, 45.8], [-9.6, 7.87, 44.92], [-11.82, 0.3, 44.13], [-9.6, 4.99, 44.1], [-11.82, 3.18, 43.31], [-11.82, 7.02, 42.43], [-9.6, 0.72, 42.04], [-9.6, 4.56, 41.16], [-11.82, 2.75, 40.37], [-9.6, 7.44, 40.35], [-11.82, 9.24, 39.56], [-11.82, 5.41, 38.67], [-9.6, 2.33, 38.28], [-9.6, 7.87, 37.4], [-11.82, 0.3, 36.61], [-9.58, 4.98, 36.54], [-11.89, 3.25, 35.74], [-11.96, 6.94, 34.91], [-9.63, 0.69, 34.46], [-9.56, 4.45, 33.31], [-11.94, 2.37, 33.01], [-9.56, 7.35, 33.23], [-11.48, 7.16, 31.15], [-9.98, 1.9, 31.03], [-2.95, 5.68, 53.49], [-0.74, 8.68, 52.85], [-2.95, 0.28, 51.36], [-0.73, 5.42, 51.76], [-2.94, 3.17, 51.16], [-2.95, 7.04, 49.95], [-0.73, 0.86, 49.38], [-0.73, 4.56, 48.79], [-2.95, 2.75, 47.88], [-0.73, 7.44, 47.86], [-2.95, 9.24, 47.07], [-2.95, 5.41, 46.19], [-0.73, 2.33, 45.8], [-0.73, 7.87, 44.92], [-2.95, 0.3, 44.13], [-0.73, 4.99, 44.1], [-2.95, 3.18, 43.31], [-2.95, 7.02, 42.43], [-0.73, 0.72, 42.04], [-0.73, 4.56, 41.16], [-2.95, 2.75, 40.37], [-0.73, 7.44, 40.35], [-2.95, 9.24, 39.56], [-2.95, 5.41, 38.67], [-0.73, 2.33, 38.28], [-0.73, 7.87, 37.4], [-2.95, 0.3, 36.61], [-0.73, 5.06, 36.67], [-2.88, 3.26, 35.71], [-2.78, 6.9, 34.91], [-0.75, 0.66, 34.56], [-0.67, 4.45, 32.4], [-2.77, 2.4, 32.97], [-0.75, 7.56, 32.7], [-3.35, 7.33, 31.13], [-0.79, 0.83, 31.31]], "largest_force_eV_per_A": 0.03}, "notes_on_the_results": {"warnings": ["Ca₃SiO's bare levels, and so the dipole, are those of its partly filled plane, and may be far from a real surface's. So may the line-up, where the crystals hardly bond.", "In r²SCAN's narrower gaps the two crystals' bands overlap, so charge that passes between them may make the offsets too small.", "The joined cell has rearranged, moving an atom of Se in ThSe₂ by 2.3 Å, and another search could end elsewhere."]}, "run_times": ["structure search with the learned potential PET-MAD and D3 (248 atoms): 457 s on 16 vCPUs (Intel Xeon).", "r²SCAN+rVV10 potentials and edges of a bulk crystal in our DFT code, 2 runs (12 to 20 atoms): 6 to 7 s each on 16 vCPUs (AMD EPYC).", "HSE06 band edges of a bulk crystal in our DFT code (20 atoms): 9 s on 60 vCPUs (AMD EPYC).", "HSE06 band edges of a bulk crystal in our DFT code (12 atoms): 12 s on 16 vCPUs (AMD EPYC).", "r²SCAN+rVV10 relaxation of a slab in our DFT code, 3 runs (108 to 248 atoms): 468 to 4,278 s each on 16 vCPUs (AMD EPYC).", "r²SCAN+rVV10 single point of a slab in our DFT code, 3 runs (108 to 248 atoms): 112 to 981 s each on 16 vCPUs (AMD EPYC).", "r²SCAN+rVV10 relaxation of a slab in our DFT code, 3 runs (140 atoms): 568 to 1,263 s each on 16 vCPUs (AMD EPYC, Intel Xeon).", "r²SCAN+rVV10 single point of a slab in our DFT code, 3 runs (140 atoms): 262 to 309 s each on 16 vCPUs (AMD EPYC).", "r²SCAN+rVV10 relaxation of a slab in our DFT code, 2 runs (248 atoms): 1,794 to 1,920 s each on 60 vCPUs (AMD EPYC, Intel Xeon).", "r²SCAN+rVV10 single point of a slab in our DFT code (248 atoms): 398 s on 60 vCPUs (AMD EPYC)."]}